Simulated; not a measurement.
{"formula": "FrHgF5", "space_group": "Imma", "property": "relaxed structure and formation energy", "method": {"name": "r²SCAN", "program": "our DFT code", "known_error": "On oxides and halides in our tests, it missed measured formation enthalpies by 0.07 eV per atom and volumes by 1% on average."}, "notes": ["The values with spin–orbit coupling rest on a further run, with no atom moved and the spins started along c. All the others leave it out. In our tests on six compounds, our DFT code and VASP differed by 0.01 eV per atom on average in the coupling's effect on the formation energy.", "The hull is built from a list of measured and predicted phases of these elements, in the same method. Most of those were relaxed by a learned potential and then loosely by DFT, which in a few left the potential's cell as it was.", "The states at the Fermi level are averaged over about 0.1 eV.", "A label such as F1 counts that element's sites, in the structure's order.", "The formation energy is relative to bcc Fr (a calculated form, as the solid has never been made), solid Hg and F₂ molecules.", "Our list of phases has no other structure of this formula, so none was compared.", "Nearly all the compounds of Fr from which the hull is built are copies of like elements' compounds, so a missing competing phase is likelier than usual.", "Francium has no stable isotope, so this crystal is radioactive.", "Without a U, r²SCAN can turn an insulating oxide or halide with moments into a metal.", "r²SCAN can give a metal moments that are too large, or that the real one lacks, and can choose the wrong order."], "caution": "Some of these results are doubtful; see the notes after them.", "values": {"formation_energy_eV_per_atom": -1.652, "energy_above_hull_meV_per_atom": 3, "band_gap_eV": 0.0, "states_at_fermi_level_per_eV_per_atom": 0.42, "unenhanced_sommerfeld_coefficient_mJ_per_K2_per_mol_of_atoms": 0.98, "density_g_per_cm3": 5.75, "volume_Å3_per_atom": 21.41, "magnetic_order": "ferromagnetic", "kind_of_order_is_decided_in_this_method": false, "net_moment_μB_per_formula_unit": 0.1, "formation_energy_with_spin_orbit_eV_per_atom": -1.677, "band_gap_with_spin_orbit_eV": 0.0, "states_at_fermi_level_with_spin_orbit_per_eV_per_atom": 0.31, "dimensions_of_bonding": 3, "is_polar": false, "nearest_neighbours_Å": {"Hg–F": 1.94, "Fr–F": 3.02}, "neighbours": {"Fr": "9 F (1 at 3.02, 6 at 3.13 and 2 at 3.27 Å) [2 more F at 4.06 Å]", "Hg": "6 F (2 at 1.94, 2 at 1.95 and 2 at 2.38 Å) [HgF₄ square]", "F1": "2 Hg at 2.38 Å (148° apart) and 1 Fr at 3.02 Å", "F2": "1 Hg at 1.95 Å and 2 Fr at 3.13 Å", "F3": "1 Hg at 1.94 Å and 2 Fr at 3.13 and 3.27 Å"}, "lowest_mixture_of_other_formulas": [{"formula": "Fr2HgF6", "space_group": "Fm-3m", "share_of_atoms": 0.643, "formation_energy_eV_per_atom": -1.982, "structure_is_by_analogy": true}, {"formula": "HgF4", "space_group": "P2_1/c", "share_of_atoms": 0.357, "formation_energy_eV_per_atom": -1.067, "structure_is_from": "our own calculations"}], "energy_above_that_mixture_meV_per_atom": 3}, "structure": {"cell": {"a": 8.098, "b": 9.128, "c": 8.11}, "sites": [["Fr", "4e", 0, 0.25, 0.4541], ["Hg", "4a", 0, 0, 0], ["F", "4e", 0, 0.25, 0.082], ["F", "8f", 0.2403, 0, 0], ["F", "8h", 0, 0.0495, 0.767]], "relaxed_in": "r²SCAN", "before_relaxation": {"source": "a guess, made by putting other elements into another crystal's structure, with its cell estimated from like compounds, by learned potentials and a fit to DFT's volumes", "space_group": "Imma", "cell": {"a": 8.275, "b": 9.014, "c": 8.216}, "sites": [["Fr", "4e", 0, 0.25, 0.4799], ["Hg", "4a", 0, 0, 0], ["F", "4e", 0, 0.25, 0.0301], ["F", "8f", 0.2424, 0, 0], ["F", "8h", 0, 0.0193, 0.757]]}}, "notes_on_the_results": {"notes": ["DFT reaches this structure both by itself and after a learned potential has taken the relaxation's first steps. No distortion of lower symmetry was looked for, except any that an order of spins or orbitals brings, so the crystal may be unstable against one.", "The crystal's relaxation moved far from the starting structure.", "Through its 6 F, Hg shares corners with 2 Hg (Hg–F–Hg 148°). That count leaves out Fr.", "The magnetic order is undecided, since the lowest states are too close to rank with confidence."]}, "run_times": {"relaxation_and_ground_state": ["The learned potential PET-MAD, first guess at the structure, which DFT may not use (14 atoms): 13 s on 4 vCPUs (AMD EPYC).", "Our DFT code, r²SCAN single point, 7 runs (14 atoms): from 22 s (4×4×4 k-mesh, light settings) to 2.7 min (4×4×4 k-mesh, spin-polarised, light settings) on 4 vCPUs (Intel Xeon), summing to 8.1 min.", "Our DFT code, r²SCAN single point, 5 runs: from 14 s (14 atoms, 288 k-points) to 50 s (14 atoms, 288 k-points, spin-polarised) on 16 vCPUs (AMD EPYC), summing to 2.1 min.", "Our DFT code, r²SCAN relaxation, 5 runs (14 atoms): from 20 s (5×5×5 k-mesh, 4 steps) to 1.7 min (4×4×4 k-mesh, spin-polarised, 8 steps) on 16 vCPUs, summing to 6.4 min.", "Our DFT code, r²SCAN single point with band energies, 2 runs (14 atoms, 288 k-points, spin-polarised): 55 s (bands at 153 k-points) and 75 s (bands at 24 k-points) on 16 vCPUs.", "Our DFT code, r²SCAN single point with density of states (14 atoms, 4×4×4 k-mesh, 8×8×8 k-mesh for the density of states, spin-polarised): 56 s on 16 vCPUs (Intel Xeon).", "Our DFT code, r²SCAN+SOC single point with density of states (14 atoms, 4×4×4 k-mesh, 8×8×8 k-mesh for the density of states): 5.6 min on 16 vCPUs (Intel Xeon).", "Together these used 5.1 vCPU-hours."]}}